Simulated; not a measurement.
{"material": "I4/mmm Ba₂SnO₄(001) on Pm-3m CsPbF₃(100)", "family": "junctions of semiconductors and insulators", "design": {"substrate": "CsPbF3", "film": "Ba2SnO4", "fit": 1}, "method": "One abrupt interface between two stoichiometric slabs in vacuum, at 0 K, with the film strained to the substrate. Indices are on the axes of each space group's standard setting. Each crystal was relaxed beforehand in r²SCAN+rVV10 in VASP. The learned potential PET-MAD ranked its faces and endings, and with D3 chose the arrangement, and but for magnetic metals and some other magnets set the film's thinning and inner displacements and each slab's far face, which DFT holds as they are. r²SCAN+rVV10 in our DFT code (PAW, 480 eV, dipole correction) relaxed up to 6 Å on each side of the interface, and the same atoms of each slab alone, for up to three pairs of endings. The values are those of the pair with the highest work of separation less the cost of its two cuts, which is the potential's less what the bare slabs gain in DFT. Band edges are those of the unstrained bulk crystals in HSE06, plus any spin–orbit shift, lined up by the atoms' potentials in each slab's middle, and followed to the interface along any field there. The spin–orbit shifts of CsPbF₃ are HSE06's own, on that build. They're how far the whole zone's edges move, against the mean potential, when the coupling is turned on. The spin–orbit shifts of Ba₂SnO₄ are from r²SCAN in VASP.", "check_against_measurements": {"summary": "The valence offsets were compared with published measurements on 103 pairs, whatever face was measured, and the conduction offsets on 40, many of them derived from measured gaps. They were 0.91 and 0.93 eV off (root mean square). Half of the valence offsets were within 0.38 eV, but 19 missed by over 1 eV, and the worst by 3.9 eV. Sorted afterwards, those with a face that is said to be made neutral by a partly filled plane, or with a warning of a field, did no better than predicting no change, and those with a gap of over 6 eV were about 1.2 eV off. The work and the dipole are unchecked. About a fifth of the library was added after this comparison: most of its magnets, ordered alloys and semimetals, every crystal of over 24 atoms, and those with Pr, Nd or a noble gas.", "properties": {"valence offset": {"bar": "missed, with a mean error in a change of 0.92 eV, against a bar of 0.35 and 1.76 for predicting no change", "least_change_taken_as_resolved": "0.95 eV"}, "conduction offset": {"bar": "missed, with a mean error in a change of 0.70 eV, against a bar of 0.35 and 1.42 for predicting no change", "least_change_taken_as_resolved": "0.95 eV"}}}, "known_limit": "Our DFT code often warns that a k-mesh, which is shifted off Γ, lacks the crystal's symmetry. For 107 bulk crystals with that warning, the HSE06 gaps were within 0.1 eV of VASP's. Its effect on the slabs is untested.", "warnings": ["Nothing tests how far the two crystals would react in time, or whether this interface could be grown. Other faces, endings or oxygen contents can give very different values."], "caution": "Some of these results are doubtful; see the notes after them.", "substrate": {"formula": "CsPbF3", "space_group": "Pm-3m", "lattice_lengths_A": [4.801, 4.801, 4.801], "face": "(100)", "cells_in_the_ending": 1, "outer_planes_before_relaxing": "PbF₂, CsF at 2.4 Å", "on_the_relaxed_bare_face": "each element's outermost atom lies at a depth of 0.0 Å for Pb, 0.4 Å for F and 2.3 Å for Cs", "hse06_gap_eV": 2.59, "r2scan_rvv10_gap_without_spin_orbit_coupling_eV": 3.04, "spin_orbit_coupling_included": true, "bare_ionisation_energy_eV": 4.75, "bare_electron_affinity_eV": 2.16}, "film": {"formula": "Ba2SnO4", "space_group": "I4/mmm", "lattice_lengths_A": [4.144, 4.144, 13.277], "face": "(001)", "cells_in_the_ending": 1, "outer_planes_before_relaxing": "BaO, SnO₂ at 2.1 Å", "on_the_relaxed_bare_face": "each element's outermost atom lies at a depth of 0.0 Å for O, 0.2 Å for Ba and 2.0 Å for Sn", "note": "The lattice lengths are the unstrained crystal's, and the bare levels the strained film's.", "hse06_gap_eV": 4.42, "r2scan_rvv10_gap_without_spin_orbit_coupling_eV": 3.47, "spin_orbit_coupling_included": true, "bare_ionisation_energy_eV": 5.05, "bare_electron_affinity_eV": 0.63}, "fit": "5 cells of Ba₂SnO₄(001) on 4 of CsPbF₃(100), with [120] along [010], in 92.2 Å² and 185 atoms; the film is strained by +3.6% and +3.6% in the plane and −2.2% along its normal", "values": {"valence_offset_eV": -1.33, "conduction_offset_eV": 0.49, "work_of_separation_J_per_m2": 0.68, "shortest_distance_across_A": 2.3, "interface_dipole_eV": -1.04, "alignment": "straddling (type I), with the lower conduction edge in CsPbF₃ and the higher valence edge in CsPbF₃"}, "standard_errors": {}, "definitions": {"valence_offset_eV": "The film's valence edge less the substrate's.", "conduction_offset_eV": "The film's conduction edge less the substrate's.", "work_of_separation_J_per_m2": "The energy to part the interface into two relaxed slabs, with the film still strained.", "shortest_distance_across_A": "The shortest distance between an atom of the substrate and one of the film.", "interface_dipole_eV": "How far joining raises the film's levels against the substrate's, from where a common vacuum level puts them."}, "search": ["the learned potential PET-MAD, with D3's dispersion, relaxed 32 placings of 2 pairs of endings, and has a work of separation of 0.69 J/m² for this one", "CsPbF₃ ends, before relaxing and in one cell of its face, in PbF₂, CsF at 2.4 Å", "Ba₂SnO₄ ends, before relaxing and in one cell of its face, in BaO, SnO₂ at 2.1 Å"], "other_endings": ["in the same DFT with CsPbF₃ ending in CsF, PbF₂ at 2.4 Å, which ranks 0.14 J/m² behind: valence offset −0.66 eV, conduction offset +1.17 eV, dipole +0.66 eV and work of separation 0.54 J/m², with a bare ionisation energy of 3.73 eV for CsPbF₃ and Ba–F nearest across (its joined cell's furthest atom, of F, moved 1.61 Å; less sure, for a rearranged joined cell)"], "bonding": "shortest distance across 2.30 Å (O–Pb, the film's atom first); contacts within 1.17 times their covalent radii and 0.7 Å of both atoms' shortest: O–Pb 4.3 per nm² at 2.30–2.31 Å, Ba–F 8.7 per nm² at 2.55–2.76 Å", "structure": {"cell_A": [[9.603, 0.0, 0.0], [0.0, 9.603, 0.0], [0.0, 0.0, 50.4]], "symbols": "Cs F Pb F F Cs F Pb F F Cs F Pb F F Cs F Pb F F Cs F Pb F F Cs F Pb F F Cs F Pb F F Cs F Pb F F Cs F Pb F F Cs F Pb F F Cs F Pb F F Cs F Pb F F Cs F Pb F F Cs F Pb F F Cs F Pb F F Cs F Pb F F O Ba Sn O O Ba O O Ba Sn O O Ba O O Ba Sn O O Ba O O Ba Sn O O Ba O O Ba Sn O O Ba O O Ba Sn O O Ba O O Ba Sn O O Ba O O Ba Sn O O Ba O O Ba Sn O O Ba O O Ba Sn O O Ba O O Ba Sn O O Ba O O Ba Sn O O Ba O O Ba Sn O O Ba O O Ba Sn O O Ba O O Ba Sn O O Ba O", "substrate_atoms": 80, "positions_from_the_learned_potential_A": [[0.02, 0.0, 7.24], [2.38, 2.4, 7.08], [2.43, 2.42, 9.38], [0.06, 2.37, 9.26], [2.35, 0.02, 9.27], [0.0, 0.0, 11.92], [2.4, 2.4, 11.92], [2.4, 2.4, 14.32], [0.0, 2.4, 14.32], [2.4, 0.0, 14.32], [0.0, 0.0, 16.72], [2.4, 2.4, 16.72], [2.4, 2.4, 19.12], [0.0, 2.4, 19.12], [2.4, 0.0, 19.12], [9.57, 0.02, 21.06], [2.36, 1.97, 21.5], [1.89, 1.4, 23.99], [8.6, 2.62, 24.04], [3.07, 8.8, 24.24], [0.02, 4.8, 7.24], [2.38, 7.2, 7.08], [2.43, 7.22, 9.38], [0.06, 7.17, 9.26], [2.35, 4.82, 9.27], [0.0, 4.8, 11.92], [2.4, 7.2, 11.92], [2.4, 7.2, 14.32], [0.0, 7.2, 14.32], [2.4, 4.8, 14.32], [0.0, 4.8, 16.72], [2.4, 7.2, 16.72], [2.4, 7.2, 19.12], [0.0, 7.2, 19.12], [2.4, 4.8, 19.12], [0.06, 4.75, 22.28], [2.9, 7.12, 21.5], [3.41, 6.61, 24.0], [1.11, 6.9, 24.04], [2.17, 3.7, 24.05], [4.82, 0.0, 7.24], [7.18, 2.4, 7.08], [7.24, 2.42, 9.38], [4.86, 2.37, 9.26], [7.15, 0.02, 9.27], [4.8, 0.0, 11.92], [7.2, 2.4, 11.92], [7.2, 2.4, 14.32], [4.8, 2.4, 14.32], [7.2, 0.0, 14.32], [4.8, 0.0, 16.72], [7.2, 2.4, 16.72], [7.2, 2.4, 19.12], [4.8, 2.4, 19.12], [7.2, 0.0, 19.12], [4.8, 9.59, 21.52], [6.79, 2.41, 21.5], [6.29, 2.92, 23.98], [4.08, 1.75, 24.21], [6.62, 0.73, 24.21], [4.82, 4.8, 7.24], [7.18, 7.2, 7.08], [7.24, 7.22, 9.38], [4.86, 7.17, 9.26], [7.15, 4.82, 9.27], [4.8, 4.8, 11.92], [7.2, 7.2, 11.92], [7.2, 7.2, 14.32], [4.8, 7.2, 14.32], [7.2, 4.8, 14.32], [4.8, 4.8, 16.72], [7.2, 7.2, 16.72], [7.2, 7.2, 19.12], [4.8, 7.2, 19.12], [7.2, 4.8, 19.12], [4.8, 4.77, 21.06], [7.25, 7.68, 21.51], [7.81, 8.13, 23.99], [5.62, 7.77, 24.27], [7.53, 5.82, 24.03], [1.96, 0.93, 43.32], [1.02, 7.65, 43.18], [1.97, 0.93, 41.31], [0.05, 9.57, 41.31], [2.93, 8.61, 41.31], [1.01, 7.65, 39.44], [1.97, 0.93, 39.28], [1.01, 7.65, 36.87], [1.97, 0.93, 36.71], [1.01, 7.65, 34.83], [2.93, 8.61, 34.83], [0.05, 9.57, 34.83], [0.05, 4.77, 32.95], [1.01, 7.65, 32.79], [2.06, 0.86, 30.35], [1.04, 7.69, 30.23], [1.98, 0.93, 28.32], [0.05, 9.57, 28.34], [2.92, 8.63, 28.2], [0.95, 7.53, 26.51], [0.05, 4.77, 26.5], [3.88, 6.69, 43.32], [2.94, 3.81, 43.18], [3.89, 6.69, 41.31], [1.97, 5.73, 41.31], [4.85, 4.77, 41.31], [2.93, 3.81, 39.44], [3.89, 6.7, 39.28], [2.93, 3.81, 36.87], [3.89, 6.69, 36.71], [2.93, 3.81, 34.83], [4.85, 4.77, 34.83], [1.97, 5.73, 34.83], [1.97, 0.93, 32.95], [2.93, 3.81, 32.79], [3.96, 6.78, 30.35], [2.96, 3.78, 30.23], [3.89, 6.71, 28.32], [1.98, 5.76, 28.48], [4.85, 4.77, 28.34], [2.82, 3.87, 26.51], [1.84, 1.12, 26.26], [7.73, 8.61, 43.32], [6.78, 5.73, 43.18], [7.73, 8.61, 41.31], [5.81, 7.65, 41.31], [8.69, 6.69, 41.31], [6.77, 5.73, 39.44], [7.73, 8.62, 39.28], [6.77, 5.73, 36.87], [7.74, 8.61, 36.71], [6.77, 5.73, 34.83], [8.69, 6.69, 34.83], [5.81, 7.65, 34.83], [5.81, 2.85, 32.95], [6.77, 5.73, 32.79], [7.64, 8.68, 30.35], [6.73, 5.76, 30.23], [7.72, 8.61, 28.32], [5.79, 7.65, 28.19], [8.66, 6.71, 28.47], [6.88, 5.68, 26.5], [6.0, 2.97, 26.26], [0.04, 4.77, 43.32], [8.7, 1.89, 43.18], [0.05, 4.77, 41.31], [7.73, 3.81, 41.31], [1.01, 2.85, 41.31], [8.69, 1.89, 39.44], [0.05, 4.77, 39.28], [8.69, 1.89, 36.87], [0.05, 4.77, 36.71], [8.69, 1.89, 34.83], [1.01, 2.85, 34.83], [7.73, 3.81, 34.83], [7.73, 8.61, 32.95], [8.69, 1.89, 32.79], [0.04, 4.77, 30.46], [8.66, 1.86, 30.23], [0.05, 4.78, 28.47], [7.71, 3.79, 28.46], [1.03, 2.83, 28.47], [8.75, 2.01, 26.51], [7.87, 8.42, 26.27], [5.81, 2.85, 43.32], [4.86, 9.57, 43.18], [5.81, 2.85, 41.31], [3.89, 1.89, 41.31], [6.77, 0.93, 41.31], [4.85, 9.57, 39.44], [5.81, 2.85, 39.28], [4.85, 9.57, 36.87], [5.81, 2.85, 36.71], [4.85, 9.57, 34.83], [6.77, 0.93, 34.83], [3.89, 1.89, 34.83], [3.89, 6.69, 32.95], [4.85, 9.57, 32.79], [5.74, 2.76, 30.35], [4.85, 9.57, 30.18], [5.81, 2.84, 28.32], [3.91, 1.89, 28.2], [6.77, 0.91, 28.2], [4.85, 9.58, 26.21], [3.69, 6.55, 26.27]], "relaxed_positions_A": [[0.02, 0.0, 7.24], [2.38, 2.4, 7.08], [2.43, 2.42, 9.38], [0.06, 2.37, 9.26], [2.35, 0.02, 9.27], [0.0, 0.0, 11.92], [2.4, 2.4, 11.92], [2.4, 2.4, 14.32], [0.0, 2.4, 14.32], [2.4, 0.0, 14.32], [0.0, 0.0, 16.72], [2.4, 2.4, 16.72], [2.4, 2.4, 19.12], [0.0, 2.4, 19.12], [2.4, 0.0, 19.12], [9.58, 0.03, 21.02], [2.39, 1.95, 21.51], [1.89, 1.38, 23.95], [8.57, 2.64, 23.99], [3.08, 8.8, 24.25], [0.02, 4.8, 7.24], [2.38, 7.2, 7.08], [2.43, 7.22, 9.38], [0.06, 7.17, 9.26], [2.35, 4.82, 9.27], [0.0, 4.8, 11.92], [2.4, 7.2, 11.92], [2.4, 7.2, 14.32], [0.0, 7.2, 14.32], [2.4, 4.8, 14.32], [0.0, 4.8, 16.72], [2.4, 7.2, 16.72], [2.4, 7.2, 19.12], [0.0, 7.2, 19.12], [2.4, 4.8, 19.12], [0.06, 4.77, 22.22], [2.89, 7.15, 21.51], [3.43, 6.62, 23.95], [1.14, 6.87, 24.01], [2.14, 3.68, 24.01], [4.82, 0.0, 7.24], [7.18, 2.4, 7.08], [7.24, 2.42, 9.38], [4.86, 2.37, 9.26], [7.15, 0.02, 9.27], [4.8, 0.0, 11.92], [7.2, 2.4, 11.92], [7.2, 2.4, 14.32], [4.8, 2.4, 14.32], [7.2, 0.0, 14.32], [4.8, 0.0, 16.72], [7.2, 2.4, 16.72], [7.2, 2.4, 19.12], [4.8, 2.4, 19.12], [7.2, 0.0, 19.12], [4.81, 9.59, 21.48], [6.77, 2.38, 21.51], [6.27, 2.92, 23.94], [4.07, 1.75, 24.24], [6.62, 0.74, 24.23], [4.82, 4.8, 7.24], [7.18, 7.2, 7.08], [7.24, 7.22, 9.38], [4.86, 7.17, 9.26], [7.15, 4.82, 9.27], [4.8, 4.8, 11.92], [7.2, 7.2, 11.92], [7.2, 7.2, 14.32], [4.8, 7.2, 14.32], [7.2, 4.8, 14.32], [4.8, 4.8, 16.72], [7.2, 7.2, 16.72], [7.2, 7.2, 19.12], [4.8, 7.2, 19.12], [7.2, 4.8, 19.12], [4.81, 4.78, 21.02], [7.21, 7.68, 21.52], [7.8, 8.15, 23.94], [5.63, 7.77, 24.28], [7.55, 5.85, 23.99], [1.96, 0.93, 43.29], [1.01, 7.65, 43.14], [1.97, 0.93, 41.28], [0.04, 9.57, 41.28], [2.92, 8.61, 41.28], [1.0, 7.65, 39.4], [1.96, 0.93, 39.24], [1.0, 7.65, 36.83], [1.97, 0.93, 36.67], [1.0, 7.65, 34.8], [2.93, 8.61, 34.8], [0.04, 9.57, 34.8], [0.05, 4.77, 32.92], [1.0, 7.65, 32.76], [2.06, 0.86, 30.32], [1.04, 7.69, 30.19], [1.97, 0.93, 28.28], [0.05, 9.58, 28.32], [2.92, 8.63, 28.17], [0.96, 7.54, 26.46], [0.04, 4.77, 26.47], [3.88, 6.69, 43.29], [2.93, 3.81, 43.14], [3.89, 6.69, 41.28], [1.96, 5.73, 41.28], [4.84, 4.77, 41.28], [2.92, 3.81, 39.4], [3.88, 6.7, 39.24], [2.92, 3.81, 36.83], [3.89, 6.69, 36.67], [2.93, 3.81, 34.8], [4.85, 4.77, 34.8], [1.96, 5.73, 34.8], [1.97, 0.93, 32.92], [2.93, 3.81, 32.76], [3.96, 6.79, 30.32], [2.96, 3.78, 30.19], [3.88, 6.7, 28.28], [1.98, 5.76, 28.44], [4.85, 4.77, 28.31], [2.81, 3.86, 26.47], [1.82, 1.13, 26.24], [7.72, 8.61, 43.29], [6.77, 5.73, 43.14], [7.73, 8.61, 41.28], [5.8, 7.65, 41.28], [8.68, 6.69, 41.28], [6.76, 5.73, 39.4], [7.73, 8.62, 39.24], [6.77, 5.73, 36.83], [7.73, 8.61, 36.67], [6.77, 5.73, 34.8], [8.69, 6.69, 34.8], [5.81, 7.65, 34.8], [5.81, 2.85, 32.92], [6.77, 5.73, 32.76], [7.63, 8.68, 30.32], [6.73, 5.76, 30.19], [7.72, 8.61, 28.28], [5.79, 7.65, 28.16], [8.66, 6.71, 28.44], [6.88, 5.69, 26.46], [6.01, 2.99, 26.24], [0.04, 4.77, 43.29], [8.69, 1.89, 43.14], [0.04, 4.77, 41.28], [7.73, 3.81, 41.28], [1.0, 2.85, 41.28], [8.68, 1.89, 39.4], [0.04, 4.78, 39.24], [8.69, 1.89, 36.83], [0.05, 4.77, 36.67], [8.69, 1.89, 34.8], [1.0, 2.85, 34.8], [7.73, 3.81, 34.8], [7.73, 8.61, 32.92], [8.69, 1.89, 32.76], [0.04, 4.77, 30.42], [8.66, 1.85, 30.19], [0.04, 4.77, 28.43], [7.71, 3.79, 28.44], [1.03, 2.83, 28.44], [8.74, 2.0, 26.46], [7.88, 8.42, 26.24], [5.8, 2.85, 43.29], [4.85, 9.57, 43.14], [5.81, 2.85, 41.28], [3.88, 1.89, 41.28], [6.76, 0.93, 41.28], [4.84, 9.57, 39.4], [5.8, 2.85, 39.24], [4.84, 9.57, 36.83], [5.81, 2.85, 36.67], [4.85, 9.57, 34.8], [6.77, 0.93, 34.8], [3.89, 1.89, 34.8], [3.89, 6.69, 32.92], [4.85, 9.57, 32.76], [5.74, 2.76, 30.32], [4.85, 9.57, 30.13], [5.81, 2.84, 28.28], [3.91, 1.9, 28.17], [6.78, 0.91, 28.17], [4.85, 9.58, 26.19], [3.68, 6.54, 26.24]], "largest_force_eV_per_A": 0.024}, "notes_on_the_results": {"warnings": ["Alone, the slab of CsPbF₃ carries a field, by which its bare levels were moved 0.13 eV.", "The crystals have begun to react or mix, and the values include that. These atoms have lost at least half of their shortest bonds to their own crystal, and are bonded to the other: 4 F of CsPbF₃ (from Pb to Ba).", "The comparison with measurements had no search of the whole zone, and took every spin–orbit shift from r²SCAN, so it doesn't test how the edges of CsPbF₃ are found here."]}, "run_times": ["structure search with the learned potential PET-MAD and D3 (185 atoms): 441 s on 16 vCPUs (AMD EPYC).", "r²SCAN+rVV10 potentials and edges of a bulk crystal in our DFT code, 2 runs (5 to 7 atoms): 5 s each on 16 vCPUs (AMD EPYC).", "HSE06 band edges of a bulk crystal in our DFT code, 2 runs (5 to 7 atoms): 5 to 8 s each on 16 vCPUs (AMD EPYC, Intel Xeon).", "r²SCAN+rVV10 relaxation of a slab in our DFT code, 5 runs (80 to 185 atoms): 41 to 600 s each on 16 vCPUs (Intel Xeon).", "r²SCAN+rVV10 single point of a slab in our DFT code, 5 runs (80 to 185 atoms): 32 to 167 s each on 16 vCPUs (Intel Xeon).", "HSE06 band edges of CsPbF₃, at listed points and over the zone, in our DFT code (5 atoms): 9 s on 16 vCPUs (AMD EPYC).", "HSE06 band edges of CsPbF₃ over the zone, without and with spin–orbit coupling, each started from r²SCAN, in our DFT code (5 atoms): 24 s on 16 vCPUs (Intel Xeon).", "HSE06 band edges of Ba₂SnO₄, at listed points and over the zone, in our DFT code (7 atoms): 9 s on 16 vCPUs (AMD EPYC)."]}